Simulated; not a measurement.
{"material": "F-43m BP(100) on Fm-3m K₂SnCl₆(100)", "family": "junctions of semiconductors and insulators", "design": {"substrate": "K2SnCl6", "film": "BP", "fit": 1}, "method": "One abrupt interface between two stoichiometric slabs in vacuum, at 0 K, with the film strained to the substrate. Indices are on the axes of each space group's standard setting. Each crystal was relaxed beforehand in r²SCAN+rVV10 in VASP. The learned potential PET-MAD ranked its faces and endings, and with D3 chose the arrangement, and but for magnetic metals and some other magnets set the film's thinning and inner displacements and each slab's far face, which DFT holds as they are. r²SCAN+rVV10 in our DFT code (PAW, 480 eV, dipole correction) relaxed up to 6 Å on each side of the interface, and the same atoms of each slab alone, for up to three pairs of endings. The values are those of the pair with the highest work of separation less the cost of its two cuts, which is the potential's less what the bare slabs gain in DFT. Band edges are those of the unstrained bulk crystals in HSE06, plus any spin–orbit shift from r²SCAN in VASP, lined up by the atoms' potentials in each slab's middle, and followed to the interface along any field there.", "check_against_measurements": {"summary": "The valence offsets were compared with published measurements on 103 pairs, whatever face was measured, and the conduction offsets on 40, many of them derived from measured gaps. They were 0.91 and 0.93 eV off (root mean square). Half of the valence offsets were within 0.38 eV, but 19 missed by over 1 eV, and the worst by 3.9 eV. Sorted afterwards, those with a face that is said to be made neutral by a partly filled plane, or with a warning of a field, did no better than predicting no change, and those with a gap of over 6 eV were about 1.2 eV off. The work and the dipole are unchecked. About a fifth of the library was added after this comparison: most of its magnets, ordered alloys and semimetals, every crystal of over 24 atoms, and those with Pr, Nd or a noble gas.", "properties": {"valence offset": {"bar": "missed, with a mean error in a change of 0.92 eV, against a bar of 0.35 and 1.76 for predicting no change", "least_change_taken_as_resolved": "0.95 eV"}, "conduction offset": {"bar": "missed, with a mean error in a change of 0.70 eV, against a bar of 0.35 and 1.42 for predicting no change", "least_change_taken_as_resolved": "0.95 eV"}}}, "known_limit": "Our DFT code often warns that a k-mesh, which is shifted off Γ, lacks the crystal's symmetry. For 107 bulk crystals with that warning, the HSE06 gaps were within 0.1 eV of VASP's. Its effect on the slabs is untested.", "warnings": ["Nothing tests how far the two crystals would react in time, or whether this interface could be grown. Other faces, endings or oxygen contents can give very different values."], "caution": "Some of these results are doubtful; see the notes after them.", "substrate": {"formula": "K2SnCl6", "space_group": "Fm-3m", "lattice_lengths_A": [9.881, 9.881, 9.881], "face": "(100)", "cells_in_the_ending": 1, "outer_planes_before_relaxing": "KCl, SnCl₄ at 2.5 Å (the cut goes through a plane of K₂Cl₂, and leaves it partly filled, with KCl)", "on_the_relaxed_bare_face": "each element's outermost atom lies at a depth of 0.0 Å for Cl, 0.6 Å for K and 2.5 Å for Sn", "hse06_gap_eV": 3.7, "r2scan_rvv10_gap_without_spin_orbit_coupling_eV": 2.86, "spin_orbit_coupling_included": true, "bare_ionisation_energy_eV": 6.93, "bare_electron_affinity_eV": 3.23}, "film": {"formula": "BP", "space_group": "F-43m", "lattice_lengths_A": [4.527, 4.527, 4.527], "face": "(100)", "cells_in_the_ending": 2, "outer_planes_before_relaxing": "P, B₂ at 1.1 Å, P₂ at 2.3 Å", "on_the_relaxed_bare_face": "each element's outermost atom lies at a depth of 0.0 Å for P and 1.4 Å for B", "note": "The lattice lengths are the unstrained crystal's, and the bare levels the strained film's.", "hse06_gap_eV": 1.95, "r2scan_rvv10_gap_without_spin_orbit_coupling_eV": 1.38, "spin_orbit_coupling_included": false, "bare_ionisation_energy_eV": 5.98, "bare_electron_affinity_eV": 4.03}, "fit": "10 cells of BP(100) on 2 of K₂SnCl₆(100), with [02-1] along [001], in 97.6 Å² and 272 atoms; the film is strained by −2.4% and −2.4% in the plane and +1.4% along its normal", "values": {"valence_offset_eV": 2.65, "conduction_offset_eV": 0.91, "work_of_separation_J_per_m2": 0.21, "shortest_distance_across_A": 2.2, "interface_dipole_eV": 1.7, "alignment": "staggered (type II), with the lower conduction edge in K₂SnCl₆ and the higher valence edge in BP"}, "standard_errors": {}, "definitions": {"valence_offset_eV": "The film's valence edge less the substrate's.", "conduction_offset_eV": "The film's conduction edge less the substrate's.", "work_of_separation_J_per_m2": "The energy to part the interface into two relaxed slabs, with the film still strained.", "shortest_distance_across_A": "The shortest distance between an atom of the substrate and one of the film.", "interface_dipole_eV": "How far joining raises the film's levels against the substrate's, from where a common vacuum level puts them."}, "search": ["the learned potential PET-MAD, with D3's dispersion, relaxed 32 placings of 2 pairs of endings, and has a work of separation of 0.13 J/m² for this one", "K₂SnCl₆ ends, before relaxing and in one cell of its face, in KCl, SnCl₄ at 2.5 Å (the cut goes through a plane of K₂Cl₂, and leaves it partly filled, with KCl)", "BP(100) is made neutral by a partly filled outer plane, and ends, before relaxing and in 2 cells of its face, in P, B₂ at 1.1 Å, P₂ at 2.3 Å"], "other_endings": ["in the same DFT with BP ending in B, P₂ at 1.1 Å, B₂ at 2.3 Å, which ranks 0.58 J/m² behind: valence offset +2.49 eV, conduction offset +0.74 eV, dipole +0.76 eV and work of separation 0.31 J/m², with a bare ionisation energy of 5.20 eV for BP and B–Cl nearest across (its joined cell's furthest atom, of Cl, moved 1.37 Å; less sure, for states deep in a bare slab's gap and a rearranged joined cell)"], "bonding": "shortest distance across 2.20 Å (P–Cl, the film's atom first); contacts within 1.17 times their covalent radii and 0.7 Å of both atoms' shortest: P–Cl 1.0 per nm² at 2.20 Å, P–K 3.1 per nm² at 3.15–3.53 Å", "structure": {"cell_A": [[6.987, 6.987, 0.0], [-6.987, 6.987, 0.0], [0.0, 0.0, 60.48]], "symbols": "K Cl Sn Cl Cl Cl Cl Cl K K Cl Sn Cl Cl Cl Cl Cl K K Cl Sn Cl Cl Cl Cl Cl K K Cl Sn Cl Cl Cl Cl Cl K K Cl Sn Cl Cl Cl Cl Cl K K Cl Sn Cl Cl Cl Cl Cl K K Cl Sn Cl Cl Cl Cl Cl K K Cl Sn Cl Cl Cl Cl Cl K P B B P P B B P P B B P P B B P P B B P P B B P P B B P P B B P P B B P P B B P P B B P P B B P P B B P P B B P P B B P P B B P P B B P P B B P P B B P P B B P P B B P P B B P P B B P P B B P P B B P P B B P P B B P P B B P P B B P P B B P P B B P P B B P P B B P P B B P P B B P P B B P P B B P P B B P P B B P P B B P P B B P P B B P P B B P P B B P P B B P P B B P P B B P P B B P P B B P P B B P", "substrate_atoms": 72, "positions_from_the_learned_potential_A": [[-3.55, 6.99, 8.19], [3.45, 3.49, 7.61], [-3.49, 10.48, 10.06], [1.78, 5.22, 10.14], [-1.77, 8.74, 10.08], [-5.21, 8.75, 10.14], [5.21, 5.22, 10.07], [-3.45, 10.48, 12.51], [0.01, 3.49, 12.56], [-3.49, 6.99, 12.65], [6.98, 6.99, 12.62], [0.0, 0.0, 15.06], [-1.72, 8.71, 15.06], [1.72, 5.26, 15.06], [5.26, 5.26, 15.06], [1.72, 1.72, 15.06], [0.0, 0.0, 17.5], [-3.49, 6.99, 17.53], [-0.0, 10.48, 17.53], [-3.49, 10.48, 17.57], [3.49, 3.49, 20.0], [1.77, 5.22, 20.0], [-1.77, 8.76, 20.0], [1.77, 1.77, 20.0], [5.22, 5.22, 20.0], [-3.45, 10.48, 22.45], [0.01, 3.49, 22.43], [-3.46, 7.04, 22.53], [-0.0, 13.91, 22.49], [0.02, 0.02, 24.92], [-1.68, 8.72, 25.24], [1.68, 5.22, 24.95], [5.27, 5.3, 25.0], [1.73, 1.74, 24.84], [-0.33, 6.46, 27.56], [-0.12, 3.4, 26.87], [3.43, 6.99, 8.19], [3.45, 10.47, 7.61], [-3.49, 3.49, 10.06], [-5.21, 5.22, 10.14], [5.21, 8.74, 10.08], [1.77, 8.75, 10.14], [-1.77, 5.22, 10.07], [-3.45, 3.5, 12.51], [0.01, 10.48, 12.56], [3.5, 6.99, 12.65], [-0.01, 6.99, 12.62], [0.0, 6.99, 15.06], [5.26, 8.71, 15.06], [-5.26, 5.26, 15.06], [-1.72, 5.26, 15.06], [1.72, 8.71, 15.06], [0.0, 6.99, 17.5], [3.49, 6.99, 17.53], [-0.0, 3.49, 17.53], [-3.49, 3.49, 17.57], [3.49, 10.48, 20.0], [1.77, 12.2, 20.0], [-1.77, 1.77, 20.0], [1.77, 8.76, 20.0], [-1.77, 5.22, 20.0], [3.43, 10.44, 22.44], [0.0, 10.57, 22.43], [3.47, 7.0, 22.57], [0.17, 7.32, 22.71], [-0.01, 6.97, 25.13], [-1.72, 1.74, 24.83], [1.72, 12.25, 24.94], [-1.72, 5.28, 24.7], [1.76, 8.58, 25.56], [0.09, 0.2, 27.39], [0.05, 10.67, 26.97], [1.84, 11.05, 52.87], [-4.67, 5.03, 51.37], [-1.45, 4.49, 51.37], [-3.06, 4.76, 50.37], [2.53, 8.95, 50.37], [-1.01, 1.99, 49.2], [3.27, 10.33, 49.2], [1.83, 11.05, 48.08], [-2.36, 2.67, 48.04], [-4.46, 5.46, 46.91], [-1.66, 4.07, 46.91], [-3.06, 4.76, 45.77], [2.53, 8.96, 45.77], [-2.36, 6.16, 44.62], [3.23, 10.35, 44.62], [1.83, 11.05, 43.47], [-2.36, 2.67, 43.47], [3.93, 8.26, 42.33], [-1.66, 4.07, 42.33], [-3.06, 4.76, 41.18], [2.53, 8.96, 41.18], [-0.97, 1.97, 40.03], [3.23, 10.35, 40.03], [1.83, 11.05, 38.88], [-2.36, 2.67, 38.88], [-4.46, 5.46, 37.74], [-1.66, 4.07, 37.74], [-3.06, 4.76, 36.59], [2.53, 8.96, 36.59], [-0.97, 1.97, 35.45], [3.24, 10.35, 35.45], [1.83, 11.05, 34.33], [-2.36, 2.67, 34.27], [3.91, 8.22, 33.16], [1.16, 9.69, 33.16], [-3.06, 4.77, 31.99], [2.54, 8.96, 32.0], [-1.38, 2.18, 30.98], [3.65, 10.15, 30.99], [-2.38, 2.67, 29.49], [0.44, 1.27, 52.87], [0.92, 2.24, 51.37], [-2.85, 8.68, 51.37], [-4.46, 8.95, 50.37], [-5.86, 6.16, 50.37], [-2.41, 6.18, 49.2], [-5.12, 7.54, 49.2], [0.43, 1.27, 48.08], [-3.76, 6.86, 48.04], [1.13, 2.67, 46.91], [-3.06, 8.26, 46.91], [-4.46, 8.96, 45.77], [-5.86, 6.16, 45.77], [3.23, 3.37, 44.62], [-5.16, 7.56, 44.62], [0.43, 1.27, 43.47], [-3.76, 6.86, 43.47], [-4.46, 5.46, 42.33], [-3.06, 8.26, 42.33], [-4.46, 8.96, 41.18], [-5.86, 6.16, 41.18], [-2.36, 6.16, 40.03], [-5.16, 7.56, 40.03], [0.43, 1.27, 38.88], [-3.76, 6.86, 38.88], [1.13, 2.67, 37.74], [-3.06, 8.26, 37.74], [-4.46, 8.96, 36.59], [-5.86, 6.16, 36.59], [-2.37, 6.16, 35.45], [-5.15, 7.56, 35.45], [0.44, 1.27, 34.33], [-3.76, 6.86, 34.27], [-4.48, 5.42, 33.15], [6.75, 6.91, 33.16], [-4.45, 8.95, 31.99], [-5.86, 6.17, 31.98], [-2.78, 6.37, 30.99], [-4.73, 7.35, 30.98], [-3.76, 6.84, 29.48], [-2.36, 9.65, 52.87], [-1.88, 10.62, 51.37], [1.35, 10.08, 51.37], [-0.26, 10.35, 50.37], [-1.67, 7.56, 50.37], [1.79, 7.58, 49.2], [-0.92, 8.93, 49.2], [-2.36, 9.65, 48.08], [0.43, 8.26, 48.04], [-1.66, 11.05, 46.91], [1.13, 9.65, 46.91], [-0.27, 10.35, 45.77], [-1.66, 7.56, 45.77], [0.43, 11.75, 44.62], [-0.97, 8.96, 44.62], [-2.36, 9.65, 43.47], [0.43, 8.26, 43.47], [-0.27, 6.86, 42.33], [1.13, 9.65, 42.33], [-0.27, 10.35, 41.18], [-1.66, 7.56, 41.18], [1.83, 7.56, 40.03], [-0.97, 8.96, 40.03], [-2.36, 9.65, 38.88], [0.43, 8.26, 38.88], [-1.66, 11.05, 37.74], [1.13, 9.65, 37.74], [-0.27, 10.35, 36.59], [-1.66, 7.56, 36.59], [1.82, 7.56, 35.45], [-0.96, 8.95, 35.45], [-2.36, 9.65, 34.33], [0.43, 8.25, 34.28], [-0.29, 6.81, 33.16], [-3.03, 8.3, 33.15], [-0.26, 10.35, 32.01], [-1.65, 7.55, 31.98], [1.42, 7.78, 31.01], [-0.53, 8.75, 31.0], [0.58, 8.52, 29.55], [3.23, 6.86, 52.87], [3.71, 7.83, 51.37], [-0.05, 0.3, 51.37], [5.32, 7.56, 50.37], [3.92, 4.76, 50.37], [0.39, 11.77, 49.2], [4.66, 6.14, 49.2], [3.23, 6.86, 48.08], [-0.97, 12.45, 48.04], [3.93, 8.26, 46.91], [6.72, 6.86, 46.91], [5.32, 7.56, 45.77], [3.93, 4.76, 45.77], [-0.97, 1.97, 44.62], [4.62, 6.16, 44.62], [3.23, 6.86, 43.47], [-0.97, 12.45, 43.47], [-1.66, 11.05, 42.33], [6.72, 6.86, 42.33], [5.32, 7.56, 41.18], [3.93, 4.76, 41.18], [0.43, 11.75, 40.03], [4.62, 6.16, 40.03], [3.23, 6.86, 38.88], [-0.97, 12.45, 38.88], [3.93, 8.26, 37.74], [6.72, 6.86, 37.74], [5.32, 7.56, 36.59], [3.93, 4.76, 36.59], [0.43, 11.76, 35.45], [4.63, 6.16, 35.45], [3.23, 6.86, 34.33], [-0.96, 12.45, 34.28], [-1.68, 11.02, 33.16], [2.54, 5.51, 33.16], [5.33, 7.56, 31.99], [3.91, 4.77, 32.01], [0.01, 11.95, 31.0], [5.01, 5.96, 31.01], [-1.12, 12.21, 29.56], [-0.96, 5.46, 52.87], [-0.48, 6.43, 51.37], [2.74, 5.89, 51.37], [1.13, 6.16, 50.37], [-0.27, 3.36, 50.37], [3.18, 3.39, 49.2], [0.47, 4.74, 49.2], [-0.97, 5.46, 48.08], [1.83, 4.07, 48.04], [-0.27, 6.86, 46.91], [2.53, 5.46, 46.91], [1.13, 6.16, 45.77], [-0.27, 3.37, 45.77], [1.83, 7.56, 44.62], [0.43, 4.76, 44.62], [-0.97, 5.46, 43.47], [1.83, 4.07, 43.47], [1.13, 2.67, 42.33], [2.53, 5.46, 42.33], [1.13, 6.16, 41.18], [-0.27, 3.37, 41.18], [3.23, 3.37, 40.03], [0.43, 4.76, 40.03], [-0.97, 5.46, 38.88], [1.83, 4.07, 38.88], [-0.27, 6.86, 37.74], [2.53, 5.46, 37.74], [1.13, 6.16, 36.59], [-0.27, 3.37, 36.59], [3.22, 3.37, 35.45], [0.44, 4.76, 35.45], [-0.97, 5.46, 34.33], [1.83, 4.07, 34.27], [1.11, 2.63, 33.15], [-1.64, 4.11, 33.15], [1.12, 6.16, 31.98], [-0.26, 3.37, 31.98], [2.82, 3.57, 31.0], [0.86, 4.56, 30.98], [1.86, 4.06, 29.5]], "relaxed_positions_A": [[-3.55, 6.99, 8.19], [3.45, 3.49, 7.61], [-3.49, 10.48, 10.06], [1.78, 5.22, 10.14], [-1.77, 8.74, 10.08], [-5.21, 8.75, 10.14], [5.21, 5.22, 10.07], [-3.45, 10.48, 12.51], [0.01, 3.49, 12.56], [-3.49, 6.99, 12.65], [6.98, 6.99, 12.62], [0.0, 0.0, 15.06], [-1.72, 8.71, 15.06], [1.72, 5.26, 15.06], [5.26, 5.26, 15.06], [1.72, 1.72, 15.06], [0.0, 0.0, 17.5], [-3.49, 6.99, 17.53], [0.0, 10.48, 17.53], [-3.49, 10.48, 17.57], [3.49, 3.49, 20.0], [1.77, 5.22, 20.0], [-1.77, 8.76, 20.0], [1.77, 1.77, 20.0], [5.22, 5.22, 20.0], [-3.48, 10.5, 22.45], [0.03, 3.47, 22.45], [-3.5, 7.02, 22.54], [-0.0, 14.0, 22.43], [0.02, 0.06, 24.87], [-1.5, 8.89, 25.36], [1.58, 5.2, 25.4], [5.3, 5.31, 24.88], [1.73, 1.79, 24.82], [-0.25, 6.84, 28.03], [-0.35, 3.26, 27.05], [3.43, 6.99, 8.19], [3.45, 10.47, 7.61], [-3.49, 3.49, 10.06], [-5.21, 5.22, 10.14], [5.21, 8.74, 10.08], [1.77, 8.75, 10.14], [-1.77, 5.22, 10.07], [-3.45, 3.5, 12.51], [0.01, 10.48, 12.56], [3.5, 6.99, 12.65], [-0.01, 6.99, 12.62], [0.0, 6.99, 15.06], [5.26, 8.71, 15.06], [-5.26, 5.26, 15.06], [-1.72, 5.26, 15.06], [1.72, 8.71, 15.06], [0.0, 6.99, 17.5], [3.49, 6.99, 17.53], [0.0, 3.49, 17.53], [-3.49, 3.49, 17.57], [3.49, 10.48, 20.0], [1.77, 12.2, 20.0], [-1.77, 1.77, 20.0], [1.77, 8.76, 20.0], [-1.77, 5.22, 20.0], [3.48, 10.48, 22.44], [-0.02, 10.59, 22.45], [3.55, 7.0, 22.54], [0.13, 7.1, 22.83], [0.05, 7.05, 25.27], [-1.71, 1.79, 24.76], [1.76, 12.3, 24.75], [-1.8, 5.48, 25.27], [1.9, 8.57, 25.54], [0.04, 0.1, 27.3], [0.45, 10.89, 27.07], [1.84, 11.05, 52.77], [-4.67, 5.03, 51.27], [-1.44, 4.49, 51.27], [-3.05, 4.76, 50.27], [2.53, 8.95, 50.27], [-1.0, 1.99, 49.1], [3.27, 10.33, 49.1], [1.83, 11.05, 47.98], [-2.36, 2.66, 47.93], [-4.45, 5.46, 46.81], [-1.66, 4.06, 46.81], [-3.06, 4.76, 45.66], [2.53, 8.95, 45.66], [-2.36, 6.16, 44.52], [3.23, 10.35, 44.52], [1.83, 11.05, 43.37], [-2.36, 2.66, 43.37], [3.93, 8.25, 42.22], [-1.66, 4.06, 42.22], [-3.06, 4.76, 41.08], [2.53, 8.95, 41.08], [-0.96, 1.97, 39.93], [3.23, 10.35, 39.93], [1.83, 11.05, 38.78], [-2.36, 2.66, 38.78], [-4.45, 5.46, 37.63], [-1.66, 4.06, 37.63], [-3.06, 4.76, 36.49], [2.53, 8.95, 36.49], [-0.97, 1.97, 35.34], [3.24, 10.35, 35.34], [1.83, 11.05, 34.22], [-2.37, 2.65, 34.17], [3.91, 8.22, 33.0], [1.15, 9.69, 33.08], [-3.01, 4.71, 31.89], [2.46, 8.95, 31.87], [-1.37, 2.13, 30.85], [3.6, 10.12, 30.86], [-2.64, 2.12, 29.48], [0.44, 1.26, 52.77], [0.92, 2.24, 51.27], [-2.84, 8.68, 51.27], [-4.45, 8.95, 50.27], [-5.85, 6.16, 50.27], [-2.4, 6.18, 49.1], [-5.11, 7.53, 49.1], [0.44, 1.27, 47.98], [-3.76, 6.86, 47.93], [1.14, 2.66, 46.81], [-3.06, 8.25, 46.81], [-4.45, 8.95, 45.66], [-5.85, 6.16, 45.66], [3.23, 3.36, 44.52], [-5.15, 7.56, 44.52], [0.44, 1.27, 43.37], [-3.76, 6.86, 43.37], [-4.45, 5.46, 42.22], [-3.06, 8.25, 42.22], [-4.45, 8.95, 41.08], [-5.85, 6.16, 41.08], [-2.36, 6.16, 39.93], [-5.15, 7.56, 39.93], [0.44, 1.27, 38.78], [-3.76, 6.86, 38.78], [1.14, 2.66, 37.63], [-3.06, 8.25, 37.63], [-4.45, 8.95, 36.49], [-5.85, 6.16, 36.49], [-2.38, 6.16, 35.36], [-5.13, 7.55, 35.34], [0.45, 1.28, 34.22], [-3.74, 6.85, 34.16], [-4.47, 5.42, 33.01], [6.75, 6.9, 33.1], [-4.37, 8.89, 31.87], [-5.92, 6.17, 31.88], [-2.77, 6.32, 30.86], [-4.76, 7.31, 30.84], [-4.02, 6.3, 29.48], [-2.35, 9.65, 52.77], [-1.87, 10.62, 51.27], [1.35, 10.08, 51.27], [-0.26, 10.35, 50.27], [-1.66, 7.55, 50.27], [1.79, 7.58, 49.1], [-0.92, 8.93, 49.1], [-2.36, 9.65, 47.98], [0.44, 8.25, 47.93], [-1.66, 11.05, 46.81], [1.14, 9.65, 46.81], [-0.26, 10.35, 45.66], [-1.66, 7.56, 45.66], [0.44, 11.75, 44.52], [-0.96, 8.95, 44.52], [-2.36, 9.65, 43.37], [0.44, 8.25, 43.37], [-0.26, 6.86, 42.22], [1.14, 9.65, 42.22], [-0.26, 10.35, 41.08], [-1.66, 7.56, 41.08], [1.83, 7.56, 39.93], [-0.96, 8.95, 39.93], [-2.36, 9.65, 38.78], [0.44, 8.25, 38.78], [-1.66, 11.05, 37.63], [1.14, 9.65, 37.63], [-0.26, 10.35, 36.49], [-1.66, 7.56, 36.49], [1.82, 7.57, 35.34], [-0.95, 8.95, 35.34], [-2.35, 9.66, 34.22], [0.42, 8.24, 34.17], [-0.32, 6.76, 33.07], [-2.99, 8.29, 33.06], [-0.24, 10.29, 31.86], [-1.65, 7.52, 31.88], [1.24, 7.79, 30.91], [-0.41, 8.62, 30.9], [0.57, 8.47, 29.26], [3.24, 6.85, 52.77], [3.72, 7.83, 51.27], [-0.05, 0.3, 51.27], [5.33, 7.55, 50.27], [3.93, 4.76, 50.27], [0.39, 11.77, 49.1], [4.67, 6.14, 49.1], [3.23, 6.86, 47.98], [-0.96, 12.45, 47.93], [3.93, 8.25, 46.81], [6.72, 6.86, 46.81], [5.33, 7.56, 45.66], [3.93, 4.76, 45.66], [-0.96, 1.97, 44.52], [4.63, 6.16, 44.52], [3.23, 6.86, 43.37], [-0.96, 12.45, 43.37], [-1.66, 11.05, 42.22], [6.72, 6.86, 42.22], [5.33, 7.56, 41.08], [3.93, 4.76, 41.08], [0.44, 11.75, 39.93], [4.63, 6.16, 39.93], [3.23, 6.86, 38.78], [-0.96, 12.45, 38.78], [3.93, 8.25, 37.63], [6.72, 6.86, 37.63], [5.33, 7.56, 36.49], [3.93, 4.76, 36.49], [0.43, 11.75, 35.34], [4.64, 6.16, 35.34], [3.23, 6.87, 34.22], [-0.96, 12.44, 34.17], [-1.68, 11.02, 33.01], [2.52, 5.53, 33.07], [5.38, 7.51, 31.89], [3.84, 4.79, 31.9], [0.03, 11.91, 30.86], [4.97, 5.95, 30.87], [-1.27, 11.93, 29.53], [-0.95, 5.46, 52.77], [-0.47, 6.43, 51.27], [2.75, 5.89, 51.27], [1.14, 6.16, 50.27], [-0.26, 3.36, 50.27], [3.19, 3.38, 49.1], [0.48, 4.74, 49.1], [-0.96, 5.46, 47.98], [1.83, 4.06, 47.93], [-0.26, 6.86, 46.81], [2.53, 5.46, 46.81], [1.14, 6.16, 45.66], [-0.26, 3.36, 45.66], [1.83, 7.56, 44.52], [0.44, 4.76, 44.52], [-0.96, 5.46, 43.37], [1.83, 4.06, 43.37], [1.14, 2.66, 42.22], [2.53, 5.46, 42.22], [1.14, 6.16, 41.08], [-0.26, 3.36, 41.08], [3.23, 3.36, 39.93], [0.44, 4.76, 39.93], [-0.96, 5.46, 38.78], [1.83, 4.06, 38.78], [-0.26, 6.86, 37.63], [2.53, 5.46, 37.63], [1.14, 6.16, 36.49], [-0.26, 3.36, 36.49], [3.22, 3.37, 35.33], [0.45, 4.75, 35.36], [-0.97, 5.44, 34.27], [1.82, 4.06, 34.16], [1.13, 2.63, 32.99], [-1.64, 4.09, 33.11], [1.1, 6.15, 31.89], [-0.33, 3.37, 31.88], [2.84, 3.53, 30.86], [0.81, 4.55, 30.87], [1.62, 3.62, 29.48]], "largest_force_eV_per_A": 0.055}, "notes_on_the_results": {"warnings": ["K₂SnCl₆'s bare levels, and so the dipole, are those of its partly filled plane, and may be far from a real surface's. So may the line-up, where the crystals hardly bond.", "Alone, the slab of BP has states deep in its gap, as a face that isn't fully reconstructed does. Its bare levels, the dipole and the work may therefore be far from a real surface's, and so may the line-up where the crystals hardly bond.", "The joined cell has next to no gap in r²SCAN, so the offsets depend on how the states there are filled."]}, "run_times": ["structure search with the learned potential PET-MAD and D3 (272 atoms): 988 s on 16 vCPUs (AMD EPYC).", "r²SCAN+rVV10 potentials and edges of a bulk crystal in our DFT code, 2 runs (2 to 9 atoms): 5 to 6 s each on 16 vCPUs (AMD EPYC, Intel Xeon).", "HSE06 band edges of a bulk crystal in our DFT code, 2 runs (2 to 9 atoms): 7 to 8 s each on 16 vCPUs (AMD EPYC, Intel Xeon).", "r²SCAN+rVV10 relaxation of a slab in our DFT code, 5 runs (72 to 272 atoms): 61 to 2,989 s each on 16 vCPUs (Intel Xeon).", "r²SCAN+rVV10 single point of a slab in our DFT code, 5 runs (72 to 272 atoms): 54 to 282 s each on 16 vCPUs (Intel Xeon)."]}